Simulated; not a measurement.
{"formula": "Mg6Sb5", "space_group": "R-3c", "property": "orbital make-up of the electronic states", "method": {"name": "r²SCAN+rVV10, with Löwdin's projections of the states", "program": "our DFT code", "known_error": "In our tests on 61 crystals, our DFT code and VASP agreed within 0.05 eV on a centre and 1 point on a share nine times in ten, but another choice of orbitals often changes a share by 10 to 60% of itself, and typically moves a centre by 0.1 eV, or by 0.3 for an early metal's d and 0.7 for a metal's p."}, "notes": ["Our DFT code projects the states on free atoms' orbitals, made orthogonal by Löwdin's method, and our own script averages over energy, so counts and shares are approximate.", "A shell's centre is the mean energy of the middle 80% of its filled states, over all its element's atoms, and its marks are the means around their 10% and 90% points. Its count includes its share of the bonds, so a formally empty shell has one too.", "Energies are from the Fermi level, and states are counted down to −17 eV. A shell may have gaps between its marks, so its centre is a mean and needn't be a level. Weight in a distant band can pull a mark far out, and the centre too.", "Densities of states are of both spins, and are converged to about 5%, except beside narrow peaks and in dips. Those at the Fermi level are averaged over about 0.1 eV, so beside a steep edge they take in its tail.", "The rest of the states lies in shells that aren't named, such as most elements' outer s, or in no orbital, as between the atoms. Most metals' empty p shells aren't projected on, so their neighbours' counts and shares take in part of that weight.", "These states are calculated without spin–orbit coupling, which would split Sb 5p."], "structure": {"cell": {"a": 12.791, "c": 13.099}, "sites": [["Mg", "36f", 0.0747, 0.2424, 0.4125], ["Sb", "12c", 0, 0, 0.142], ["Sb", "18e", 0.3424, 0, 0.25]], "relaxed_in": "r²SCAN+rVV10", "starting_structure": "a guess, made by putting other elements into another crystal's structure, and relaxing or resizing it with learned potentials"}, "values": {"filled_shells": {"Sb 5s": {"electrons_per_atom": 1.8, "centre_eV": -8.68, "lower_mark_eV": -9.7, "upper_mark_eV": -5.8}, "Sb 5p": {"electrons_per_atom": 4.5, "centre_eV": -1.76, "lower_mark_eV": -3.7, "upper_mark_eV": -0.3}}, "states_at_the_fermi_level_per_eV_per_atom": 0.6, "mean_states_per_eV_per_atom_in_ranges_from_the_fermi_level": {"−1.5 to 0 eV": 0.72, "−0.3 to 0 eV": 0.66, "0 to 0.3 eV": 0.3, "0 to 1.5 eV": 0.081}, "shares_at_the_fermi_level_percent": {"Sb 5p": 90, "the rest": 10}, "states_at_the_fermi_level_per_eV_per_atom_of_its_element": {"Sb 5s": 0.006, "Sb 5p": 1.19}}, "ground_state": {"method": "r²SCAN+rVV10", "program": "our DFT code", "energy_above_hull_meV_per_atom": 103, "magnetic_order": "none"}, "notes_on_the_results": {"notes": ["Within 1.5 eV of the Fermi level the density of states, per eV and atom and averaged over about 0.1 eV, is highest (0.90) at −0.50 eV. It stays above half of that from −2.43 to +0.08 eV, which reaches beyond those 1.5 eV. Unaveraged, it is under 0.002, as in a gap or a very light band, from about +0.29 to +1.04 eV.", "The remaining notes are on the crystal's structure and ground state.", "The ground state's Fermi level lies about 0.2 eV below a gap of about 0.8 eV, with 2 holes between them for every 22 atoms."]}, "run_times": {"this_property": ["Our DFT code, r²SCAN+rVV10 single point with density of states (22 atoms, 5×5×5 k-mesh, 8×8×8 k-mesh for the density of states): 60 s on 16 vCPUs (AMD EPYC)."]}}